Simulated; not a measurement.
{"material": "amorphous Sb₂₂Ge₁₂S₄₄.₂Se₂₁.₈", "family": "chalcogenide glasses", "design": {"Ge": 12, "As": 0, "Sb": 22, "Si": 0, "Ga": 0, "chalcogens": {"S": 67, "Se": 33}}, "nominal_atomic_percent": {"Sb": 22, "Ge": 12, "S": 44.22, "Se": 21.78}, "method": "One small cell of this glass. Two learned potentials were used, both NEPs fitted to r²SCAN-D3. The second is the first, fitted further with 1,739 structures of Sb with S, Se or Te. The second quenched this cell from the melt, at the density of its own larger glasses. The first's quench, which is also among the runs, only gave the glass's own record its density. r²SCAN-D3 in the DFT code relaxed the atoms without spin, with the volume held, and HSE06 was run on the result. A gap lies between a cell's highest filled and lowest empty levels at Γ. The gap without tail states leaves about four orbitals per hundred atoms out of each band. The formation energy is from the elements' crystals, with no correction. The quench is many orders of magnitude faster than any real melt's, and the glass has no hydrogen or pores, so a deposited film may be denser or lighter. This composition may crystallise or unmix when it is really melted. The potentials' structures are approximate, which can leave the gaps a little too narrow, and the second's haven't been compared with measurements.", "check_against_measurements": "None of these values has been checked against measurements.", "atoms_in_the_cell": {"Ge": 10, "S": 36, "Sb": 18, "Se": 18}, "shows_crystalline_order": false, "formation_energy_ev_per_atom": -0.215, "r2scan_gap_ev": null, "r2scan_gap_without_tail_states_ev": 2.055, "hse06_gap_ev": null, "hse06_gap_without_tail_states_ev": 2.621, "relaxation": {"converged": true, "largest_force_left_ev_per_angstrom": 0.056}, "structure_from_the_learned_potential": {"cubic_cell_side_angstrom": 13.469, "positions_angstrom": {"Ge": [[0.041, 11.707, 6.101], [10.717, 12.797, 7.59], [5.231, 2.021, 8.683], [11.346, 4.694, 9.331], [7.98, 3.631, 4.962], [0.695, 10.633, 2.907], [1.567, 7.583, 1.556], [2.688, 7.088, 4.708], [12.567, 0.085, 1.136], [7.577, 0.615, 6.547]], "S": [[7.905, 11.628, 13.382], [4.442, 11.256, 12.27], [3.548, 5.043, 4.751], [6.575, 1.351, 10.328], [0.069, 1.976, 1.944], [8.032, 0.189, 4.405], [10.382, 0.354, 0.955], [5.365, 0.612, 6.919], [5.315, 13.462, 1.506], [2.298, 8.16, 12.975], [11.58, 1.382, 7.527], [10.989, 5.027, 7.138], [3.075, 1.992, 9.283], [8.517, 12.662, 8.013], [3.334, 8.108, 2.816], [3.316, 5.123, 11.13], [3.557, 8.462, 6.278], [11.437, 6.83, 10.018], [0.495, 7.105, 5.103], [13.227, 8.812, 2.004], [4.742, 7.246, 7.434], [1.339, 10.247, 5.013], [0.018, 12.926, 12.694], [11.727, 11.662, 9.24], [7.362, 5.72, 5.569], [6.843, 4.837, 11.853], [12.419, 12.028, 2.768], [7.624, 1.906, 0.347], [8.341, 2.674, 6.938], [9.821, 3.631, 3.689], [2.012, 1.747, 1.333], [4.265, 4.725, 1.021], [0.975, 0.188, 5.62], [10.689, 5.855, 0.757], [5.401, 4.179, 8.203], [9.568, 3.618, 10.165]], "Sb": [[9.068, 5.817, 2.595], [5.716, 11.086, 0.892], [3.702, 13.011, 3.257], [2.996, 4.396, 8.696], [5.806, 2.651, 12.364], [5.408, 5.347, 3.158], [1.668, 1.252, 12.399], [9.273, 10.026, 1.153], [5.17, 6.335, 12.846], [8.102, 8.112, 5.356], [12.995, 5.199, 3.893], [11.368, 7.415, 7.562], [6.116, 11.061, 10.504], [4.09, 8.18, 9.659], [1.218, 6.474, 11.504], [9.953, 2.522, 13.394], [9.246, 7.035, 12.543], [12.483, 1.596, 5.208]], "Se": [[6.165, 2.919, 3.678], [8.934, 8.232, 7.779], [7.439, 11.521, 4.059], [0.29, 11.253, 8.435], [13.361, 3.221, 12.134], [11.192, 11.556, 5.63], [7.54, 7.992, 0.935], [10.307, 7.562, 4.096], [4.189, 10.614, 8.821], [10.246, 1.667, 10.932], [0.755, 3.495, 5.437], [13.377, 3.506, 9.763], [6.724, 8.559, 10.741], [2.483, 11.402, 1.591], [5.163, 11.215, 4.573], [1.451, 7.716, 9.258], [1.03, 5.299, 1.747], [10.569, 9.243, 12.539]]}}, "structure_relaxed_by_dft": {"cubic_cell_side_angstrom": 13.469, "positions_angstrom": {"Ge": [[13.374, 11.648, 5.899], [10.689, 12.6, 7.622], [5.339, 2.002, 8.772], [11.325, 4.885, 9.316], [8.22, 3.692, 4.808], [0.545, 10.439, 2.633], [1.569, 7.263, 1.824], [2.948, 6.915, 5.029], [12.372, 13.427, 1.015], [7.637, 0.549, 6.508]], "S": [[7.717, 11.748, 13.413], [4.504, 11.026, 12.174], [3.75, 4.875, 4.822], [6.658, 1.313, 10.391], [13.386, 1.817, 1.759], [7.761, 13.378, 4.366], [10.23, 0.413, 1.105], [5.476, 0.623, 7.018], [5.108, 13.422, 1.462], [2.383, 7.873, 13.295], [11.751, 1.063, 7.8], [11.023, 5.304, 7.149], [3.14, 2.137, 9.077], [8.502, 12.608, 8.023], [3.237, 8.06, 3.109], [3.279, 5.11, 11.231], [4.236, 8.295, 6.272], [11.313, 7.023, 10.041], [0.929, 6.838, 5.901], [13.175, 8.465, 2.05], [4.913, 7.165, 7.86], [1.176, 10.214, 4.78], [13.108, 12.983, 12.439], [11.628, 11.051, 8.982], [7.421, 5.588, 5.709], [6.858, 4.933, 11.79], [12.172, 11.687, 2.409], [7.605, 1.874, 0.284], [8.735, 2.475, 6.63], [10.1, 3.802, 3.618], [1.808, 1.695, 0.956], [4.37, 4.724, 1.063], [0.813, 0.11, 5.37], [10.736, 5.965, 0.602], [5.76, 4.144, 8.327], [9.605, 3.691, 10.158]], "Sb": [[9.228, 5.877, 2.388], [5.576, 11.043, 0.908], [3.291, 13.029, 2.983], [3.4, 4.591, 8.61], [5.878, 2.713, 12.313], [5.565, 5.407, 3.224], [1.308, 1.252, 12.043], [9.175, 10.251, 1.239], [5.073, 6.297, 12.777], [8.084, 7.941, 5.187], [13.008, 5.371, 4.452], [11.218, 7.757, 7.634], [6.467, 11.157, 10.674], [4.205, 8.481, 9.925], [1.195, 6.569, 11.533], [9.929, 2.497, 13.242], [9.076, 7.511, 12.394], [12.251, 1.47, 5.37]], "Se": [[6.398, 2.967, 3.5], [8.737, 8.494, 7.597], [6.849, 11.364, 4.244], [0.236, 11.293, 8.263], [13.361, 3.464, 12.02], [11.043, 11.656, 5.476], [7.54, 8.17, 1.018], [10.351, 7.705, 4.007], [4.623, 10.709, 8.774], [10.274, 1.677, 10.77], [0.527, 3.338, 5.709], [13.447, 3.81, 9.662], [7.261, 8.691, 10.639], [2.258, 11.289, 1.294], [4.557, 11.435, 4.711], [1.565, 8.2, 9.616], [1.041, 5.043, 2.27], [10.632, 9.579, 12.715]]}}, "notes_on_the_results": {"why_null": "Values of r2scan_gap_ev and hse06_gap_ev that aren't known to be sound are left out."}, "run_times": ["the first learned potential's quench at 0.5 K/ps in LAMMPS, 4 melts to a run, 4 runs (400 atoms): 6,940 to 8,044 s each on 4 vCPUs (AMD EPYC).", "the second learned potential's quench at 0.5 K/ps in LAMMPS, 16 melts to a run: 8,732 s on 16 vCPUs (AMD EPYC).", "the second learned potential's quench of small cells in LAMMPS, 6 cells to a run: 137 s on 8 vCPUs (AMD EPYC).", "r²SCAN-D3 relaxation of the atoms in the DFT code, 6 cells to a run: 242 s on 16 vCPUs (AMD EPYC).", "HSE06 single point, 6 cells to a run: 238 s on 16 vCPUs (Intel Xeon).", "r²SCAN-D3 single point, 6 cells to a run: 70 s on 16 vCPUs (AMD EPYC)."]}